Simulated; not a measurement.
{"formula": "LiPdGa", "space_group": "P-3m1", "property": "orbital make-up of the electronic states", "method": {"name": "r²SCAN, with Löwdin's projections of the states", "program": "our DFT code", "known_error": "In our tests on 61 crystals, our DFT code and VASP agreed within 0.05 eV on a centre and 1 point on a share nine times in ten, but another choice of orbitals often changes a share by 10 to 60% of itself, and typically moves a centre by 0.1 eV, or by 0.3 for an early metal's d and 0.7 for a metal's p."}, "notes": ["Our DFT code projects the states on free atoms' orbitals, made orthogonal by Löwdin's method, and our own script averages over energy, so counts and shares are approximate.", "A shell's centre is the mean energy of the middle 80% of its filled states, over all its element's atoms, and its marks are the means around their 10% and 90% points. Its count includes its share of the bonds, so a formally empty shell has one too.", "Energies are from the Fermi level, and states are counted down to −12 eV, or −17 for Ga 4s and Ga 4p. A shell may have gaps between its marks, so its centre is a mean and needn't be a level. Weight in a distant band can pull a mark far out, and the centre too.", "Densities of states are of both spins, and are converged to about 5%, except beside narrow peaks and in dips. Those at the Fermi level are averaged over about 0.1 eV, so beside a steep edge they take in its tail.", "The rest of the states lies in shells that aren't named, such as most elements' outer s, or in no orbital, as between the atoms. Most metals' empty p shells aren't projected on, so their neighbours' counts and shares take in part of that weight."], "structure": {"cell": {"a": 4.321, "c": 5.186}, "sites": [["Li", "1a", 0, 0, 0], ["Li", "1b", 0, 0, 0.5], ["Pd", "2d", "1/3", "2/3", 0.1847], ["Ga", "2d", "1/3", "2/3", 0.6867]], "relaxed_in": "r²SCAN", "starting_structure": "a guess, made by putting other elements into another crystal's structure, and relaxing or resizing it with learned potentials"}, "values": {"filled_shells": {"Pd 4d": {"electrons_per_atom": 9.4, "centre_eV": -3.45, "lower_mark_eV": -4.8, "upper_mark_eV": -2.1}, "Ga 4s": {"electrons_per_atom": 1.2, "centre_eV": -6.76, "lower_mark_eV": -8.7, "upper_mark_eV": -1.7}, "Ga 4p": {"electrons_per_atom": 2.3, "centre_eV": -3.05, "lower_mark_eV": -6.2, "upper_mark_eV": -0.5}}, "states_at_the_fermi_level_per_eV_per_atom": 0.29, "mean_states_per_eV_per_atom_in_ranges_from_the_fermi_level": {"−1.5 to 0 eV": 0.33, "−0.3 to 0 eV": 0.31, "0 to 0.3 eV": 0.28, "0 to 1.5 eV": 0.23}, "shares_at_the_fermi_level_percent": {"Ga 4p": 53, "Pd 4d": 23, "Ga 4s": 10, "the rest": 14}, "states_at_the_fermi_level_per_eV_per_atom_of_its_element": {"Pd 4d": 0.2, "Ga 4s": 0.09, "Ga 4p": 0.46}}, "ground_state": {"method": "r²SCAN", "program": "our DFT code", "energy_above_hull_meV_per_atom": 0, "magnetic_order": "none"}, "notes_on_the_results": {"notes": ["Within 1.5 eV of the Fermi level the density of states, per eV and atom and averaged over about 0.1 eV, is highest (0.36) at −1.25 eV. Within 1.5 eV of the Fermi level it is lowest (0.21) at +1.05 eV."]}, "run_times": {"this_property": ["Our DFT code, r²SCAN single point with density of states (6 atoms, 700 k-points, 4,212-point k-mesh for the density of states): 13 s on 16 vCPUs (Intel Xeon)."]}}